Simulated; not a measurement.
{"reaction": "Ti(CH3)2Cp2 + HCOOH → Ti(HCOO)(CH3)Cp2 + CH4", "what": "Protolysis in the gas: the HCOO of HCOOH takes the place of CH3 on Ti, and that leaves with its H.", "abbreviations": {"Cp": "cyclopentadienyl, C5H5", "HCOO": "formate"}, "about": "One reaction of two uncharged molecules in the gas. The first is a precursor for atomic layer or chemical vapour deposition, a fragment of one or the product of its earlier exchanges, and the other a co-reactant, etchant, by-product or radical that it may meet. Such reactions run where doses overlap, and are only analogues of those on a surface. The reaction was listed by rule, so the same pair may react faster in another way, and its molecules may never have been made. Each is taken as a monomer, though some, such as BH3 and many of Al's, dimerise. Formulas show which atoms are joined, and no multiple bonds.", "method": {"program": "PySCF 2.15.1, in Gaussian basis sets with density fitting. Elements beyond Kr have scalar-relativistic core potentials, and lighter ones no relativity.", "search": "The learned potential OrbMol-v2 searched each molecule's shapes, conformers and spins. It sought the path from random guesses with the bonds half made, and by drawing the free molecules together, and followed each saddle down on both sides. Isomers of one complex are taken to interconvert freely.", "structures": "The lowest few forms of each molecule and the lowest path's saddles were relaxed in ωB97X-D3(BJ), in def2-TZVP with def2-SVP on C and H. So were that path's intermediates, and the reactants' complex and the deepest one where the potential binds them by over 34 kJ/mol, in one whole spin. That functional also gave the harmonic vibrations (by finite differences), the dipoles, the Mayer bond orders and the Hirshfeld charges, whose free atoms are spherical, spin-restricted Hartree–Fock ones.", "energies": "Single points on those structures in def2-TZVPD, with no counterpoise correction. ωB97M-V is the main method, and each molecule has the spin that is lowest in it. Open shells are unrestricted, and so is a singlet saddle, pair's complex or molecule with a partly filled d shell, where ωB97X-D3(BJ) finds that lower. Those states were tested for stability only in that functional, from which the others start. The d⁰ molecules of Cr, Ru and Os were tested too, unless a doubt says otherwise, but are taken as open shells only where all four functionals prefer that by 8 kJ/mol or more, since exact exchange favours it. Other singlet molecules are restricted and untested. r²SCAN has no exact exchange, and usually puts barriers too low. Spin–orbit coupling is left out, but for the levels of free O, OH and halogen atoms, which are from separate first-order PBE0 runs in our DFT code.", "thermal_terms": "Ideal gases at 1 bar, of rigid rotors with unscaled harmonic vibrations, each in one conformer. The entropy of modes under about 100 cm⁻¹ is damped by Grimme's formula. All the methods share these terms.", "rates": "Transition-state theory from the free reactants over each saddle, with Eckart's tunnelling. That is in series with their meeting, as hard spheres 5 Å across, and with the products' parting, by detailed balance with such a meeting (or for a single product, with its falling apart at kT/h). They're forward rates, in the limit of high pressure, with any complex in a steady state. An error of 10 kJ/mol changes one eightfold at 300 °C. The shared entropies' error can be tenfold too, and isn't in the spread."}, "known_errors": ["Against measurements on small molecules, ωB97M-V missed three of our five marks. Its reaction enthalpies are off by 7 kJ/mol on average (8%) in 27 cases with no transition metal, which passed, and by 20 (24%) in 14 with one, which missed. Its 16 rates of abstraction are off threefold on average, which passed. Its 12 other rates are off twentyfold, and their changes between like cases by 106%, which missed. The worst are its only two of transition metals: Ti(NMe2)4 with NH3 is ten million times too slow, for no known reason, and Fe(CO)4 with H2, which changes spin, 20,000 times too fast. Its 20 activation energies are off by 7 kJ/mol (42%), which missed. In that order CCSD(T), which lacks that Ti case, is off by 6%, 16%, elevenfold, eightfold and 21%. Four more cases have no calculated rate. Nearly all the rates are of silanes and germanes, and none is of Mo, W, Ru, Rh or Ir, nor of an exchange between centres, a silylation, an addition to an oxo or a transfer of O.", "In 47 random cases with a rate, most of them small, a separate search from other random starts gave one over ten times higher in 1 (2%), by 300,000 times, and over ten times lower in 2.", "DFT refines only the potential's lowest saddle for a stage, unless that fails. "], "molecules": {"Ti(CH3)2Cp2": {"spin": "singlet", "reacting_bonds": ["Ti–C 2.14 Å, order 1.11"], "dipole_D": 1.65, "symmetry_number": 2}, "HCOOH": {"spin": "singlet", "reacting_bonds": ["H–O 0.97 Å, order 0.95"], "dipole_D": 1.52, "symmetry_number": 1}, "Ti(HCOO)(CH3)Cp2": {"spin": "singlet", "reacting_bonds": ["Ti–O 1.94 Å, order 0.72; summed over that group's 2 donor atoms, 0.78"], "dipole_D": 3.33, "symmetry_number": 1}, "CH4": {"spin": "singlet", "reacting_bonds": ["H–C 1.10 Å, order 1.00"], "dipole_D": 0.0, "symmetry_number": 12}}, "reaction_enthalpy_at_298_K_kJ_mol": {"ωB97M-V": -161.0, "PW6B95-D3(BJ)": -167.8, "PBE0-D3(BJ)": -162.0, "r²SCAN-D4": -174.7, "range": "13.7 kJ/mol, 8% of their mean size", "signs": "agree"}, "of_which_zero_point_kJ_mol": -1.6, "ωB97M-V_reaction_free_energy_at_1_bar_kJ_mol": {"100 °C": -151.6, "200 °C": -148.5, "300 °C": -145.3, "400 °C": -141.9}, "paths": [{"whole_spin": "singlet", "tries": 208, "path": "The lowest found. A lower one may exist.", "stages": [{"saddle_between": "the reactants' complex and the products' complex, by descents on the potential, whose saddle is like this one", "imaginary_mode_cm-1": "1077i", "enthalpy_over_the_free_reactants_at_298_K_kJ_mol": {"ωB97M-V": 37.2, "PW6B95-D3(BJ)": 27.7, "PBE0-D3(BJ)": 22.5, "r²SCAN-D4": 15.0, "range": "22.2 kJ/mol, 87% of their mean size", "signs": "agree"}, "of_which_zero_point_kJ_mol": -3.0, "entropy_at_298_K_J_mol_K": -178.6, "parting": ["Ti–C 2.28 Å, order 0.73", "H–O 1.34 Å, order 0.34"], "forming": ["Ti–O 3.27 Å, order 0.07", "H–C 1.32 Å, order 0.51"], "charge_on_the_first_reactants_atoms_e": 0.35, "structure_Å": "Ti 0.00 0.00 0.00; C 0.51 0.55 2.04; H 0.85 1.60 2.10; H 1.31 -0.09 2.44; H -0.36 0.45 2.72; C 2.10 0.45 -0.79; H 2.92 -0.27 -0.93; H 1.98 0.55 0.31; H 2.40 1.44 -1.15; C -0.48 1.74 -1.55; H 0.19 1.89 -2.40; C -0.36 2.32 -0.26; H 0.42 3.02 0.05; C -1.41 1.83 0.55; H -1.60 2.10 1.58; C -2.15 0.90 -0.22; H -3.03 0.37 0.11; C -1.56 0.84 -1.52; H -1.89 0.23 -2.36; C 0.73 -2.14 -0.70; H 1.54 -2.23 -1.43; C -0.64 -2.00 -1.01; H -1.06 -1.98 -2.02; C -1.36 -1.89 0.21; H -2.44 -1.81 0.32; C -0.43 -1.95 1.27; H -0.66 -1.88 2.33; C 0.87 -2.08 0.70; H 1.81 -2.12 1.25; O 2.64 -1.75 -3.20; C 1.80 -1.03 -3.71; H 1.63 -1.06 -4.81; O 1.02 -0.19 -3.10; H 1.38 0.04 -1.83"}]}], "rates": {"°C": [100, 200, 300, 400], "log10_rate_constant_cm3_per_molecule_and_s": {"ωB97M-V": [-20.7, -19.6, -18.8, -18.2], "PW6B95-D3(BJ)": [-19.3, -18.5, -17.9, -17.5], "PBE0-D3(BJ)": [-18.6, -17.9, -17.4, -17.1], "r²SCAN-D4": [-17.6, -17.1, -16.8, -16.5], "range": [3.1, 2.5, 2.0, 1.7]}, "ωB97M-V_log10_chance_per_collision": [-11.2, -10.2, -9.4, -8.9], "ωB97M-V_limited_at_300_°C_by": "a saddle", "ωB97M-V_tunnelling_factor_at_the_highest_saddle": [2.2, 1.6, 1.4, 1.3]}, "run_times": ["search over shapes, conformers and spins, with the learned potential OrbMol-v2, 2 runs (29 atoms): 190 to 484 s each on 16 vCPUs (AMD EPYC).", "ωB97X-D3(BJ) relaxations and vibrations, and single points in four functionals, in PySCF (29 atoms): 4,002 s on 8 vCPUs (AMD EPYC).", "search over shapes, conformers and spins, with the learned potential OrbMol-v2, 2 runs (5 atoms): 9 to 21 s each on 4 vCPUs (AMD EPYC, Intel Xeon).", "ωB97X-D3(BJ) relaxations and vibrations, and single points in four functionals, in PySCF, 2 runs (5 atoms): 15 to 63 s each on 4 vCPUs (AMD EPYC).", "ωB97X-D3(BJ) relaxations and vibrations, and single points in four functionals, in PySCF (29 atoms): 3,904 s on 16 vCPUs (AMD EPYC).", "search for a reaction's path, with the learned potential OrbMol-v2, 2 runs (34 atoms): 1,584 to 1,619 s each on 16 vCPUs (Intel Xeon).", "ωB97X-D3(BJ) saddle search and vibrations, and single points in four functionals, in PySCF (34 atoms): 6,786 s on 16 vCPUs (Intel Xeon)."]}